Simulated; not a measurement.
{"series": "Wet etching by H₃O⁺ (hydrolysis), with 1 further water molecule: Si–NHSiH₃, with OH or F on the centre", "what_changes": "the number of F groups on the centre", "about": "These values are gathered from the members' own records, and the series may have further members that aren't given here. A pair of members is compared in the methods that have both. The methods disagree on it if two put it in opposite orders, each by more than any stated margin, and it's otherwise too close to tell if one is within that margin. Signs are counted likewise. A percentage is null where the mean size is within the margin. Agreement between methods doesn't show that they're right.", "quantities": [{"quantity": "the free-energy barrier at 25 °C, in kJ/mol, as the largest rise from the separate reactants, their complex or an intermediate", "methods_and_checks": ["Each cluster is a free molecule, whose name gives the bond that breaks after a dash, or as atoms 1 and 2 of its SMILES, and one step's rate isn't a film's etch rate. The functionals' values are def2-TZVPD single points by PySCF 2.15.1, in SMD water unless another continuum is named, on B3LYP-D4's structures, which a learned potential proposed, and with B3LYP-D4's vibrations. Any CCSD(T) is Psi4 1.11's DLPNO, with MP2's correction to the basis limit and ωB97M-V's solvation. The separate reactants are the cluster alone, and the etchant with its waters, each at 1 mol/L but for water, which is pure. Every method's barrier is along the path whose top is the lowest found by ωB97M-V, though it may start from a minimum beside that path, and every method's highest free energy is on that same path, which needn't be the lowest by the other methods. These calculations missed their check against measurements. ωB97M-V's barriers are 13 kJ/mol (17%) off on average for molecules in water, and order 49 of 53 clearly different pairs rightly, but its differences are about as far off as the measured ones are large. Against films' etch rates it's 27 kJ/mol (30%) off for Si, Ge and their compounds, and 44 (54%) too low for metals' oxides. It orders only 24 of 35 clear pairs of films rightly, and wrongly makes nitride faster than silica in dilute HF, and Ge slower than Si in H₂O₂.", "The continuum alone hydrates a small ion too weakly, so with few waters the separate reactants lie too high, by tens of kJ/mol where there are none, and the levels above them are too low. The barrier can still be much higher, with so little water to carry a proton or hydrate the group that leaves.", "Water's own path also runs in such a bath, so a barrier above water's doesn't mean that this etchant slows the step."], "members": [{"member": "Si(OH)₃–NHSiH₃", "note": "Associative.", "ωB97M-V": 23.8, "PBE0-D3(BJ)": 25.0, "r²SCAN-D4": 21.5, "LC-ωPBE-D3(BJ)": 26.3, "CCSD(T)": 26.6, "ωB97M-V in C-PCM": 19.7}, {"member": "SiF₃–NHSiH₃", "note": "Associative.", "ωB97M-V": 54.7, "PBE0-D3(BJ)": 55.3, "r²SCAN-D4": 57.2, "LC-ωPBE-D3(BJ)": 56.7, "CCSD(T)": 51.8, "ωB97M-V in C-PCM": 51.0}], "agreement": {"margin": 4.0, "all methods": {"on_each_member's_sign": {"agree": 2, "disagree": 0}, "on_each_pair's_order": {"agree": 1, "disagree": 0}}, "PBE0-D3(BJ) against ωB97M-V": {"on_each_member's_sign": {"agree": 2, "disagree": 0}, "on_each_pair's_order": {"agree": 1, "disagree": 0}, "mean_difference": 0.9, "mean_absolute_difference_as_percent_of_the_mean_size": 2.3, "mean_absolute_difference_in_changes_between_members_as_percent_of_their_mean_size": 1.9}, "r²SCAN-D4 against ωB97M-V": {"on_each_member's_sign": {"agree": 2, "disagree": 0}, "on_each_pair's_order": {"agree": 1, "disagree": 0}, "mean_difference": 0.1, "mean_absolute_difference_as_percent_of_the_mean_size": 6.1, "mean_absolute_difference_in_changes_between_members_as_percent_of_their_mean_size": 15.5}, "LC-ωPBE-D3(BJ) against ωB97M-V": {"on_each_member's_sign": {"agree": 2, "disagree": 0}, "on_each_pair's_order": {"agree": 1, "disagree": 0}, "mean_difference": 2.25, "mean_absolute_difference_as_percent_of_the_mean_size": 5.7, "mean_absolute_difference_in_changes_between_members_as_percent_of_their_mean_size": 1.6}, "CCSD(T) against ωB97M-V": {"on_each_member's_sign": {"agree": 2, "disagree": 0}, "on_each_pair's_order": {"agree": 1, "disagree": 0}, "mean_difference": -0.05, "mean_absolute_difference_as_percent_of_the_mean_size": 7.3, "mean_absolute_difference_in_changes_between_members_as_percent_of_their_mean_size": 18.4}, "ωB97M-V in C-PCM against ωB97M-V": {"on_each_member's_sign": {"agree": 2, "disagree": 0}, "on_each_pair's_order": {"agree": 1, "disagree": 0}, "mean_difference": -3.9, "mean_absolute_difference_as_percent_of_the_mean_size": 9.9, "mean_absolute_difference_in_changes_between_members_as_percent_of_their_mean_size": 1.3}}}, {"quantity": "the path's highest free energy above the separate reactants at 25 °C, in kJ/mol", "methods_and_checks": ["Each cluster is a free molecule, whose name gives the bond that breaks after a dash, or as atoms 1 and 2 of its SMILES, and one step's rate isn't a film's etch rate. The functionals' values are def2-TZVPD single points by PySCF 2.15.1, in SMD water unless another continuum is named, on B3LYP-D4's structures, which a learned potential proposed, and with B3LYP-D4's vibrations. Any CCSD(T) is Psi4 1.11's DLPNO, with MP2's correction to the basis limit and ωB97M-V's solvation. The separate reactants are the cluster alone, and the etchant with its waters, each at 1 mol/L but for water, which is pure. Every method's barrier is along the path whose top is the lowest found by ωB97M-V, though it may start from a minimum beside that path, and every method's highest free energy is on that same path, which needn't be the lowest by the other methods. These calculations missed their check against measurements. ωB97M-V's barriers are 13 kJ/mol (17%) off on average for molecules in water, and order 49 of 53 clearly different pairs rightly, but its differences are about as far off as the measured ones are large. Against films' etch rates it's 27 kJ/mol (30%) off for Si, Ge and their compounds, and 44 (54%) too low for metals' oxides. It orders only 24 of 35 clear pairs of films rightly, and wrongly makes nitride faster than silica in dilute HF, and Ge slower than Si in H₂O₂.", "The continuum alone hydrates a small ion too weakly, so with few waters the separate reactants lie too high, by tens of kJ/mol where there are none, and the levels above them are too low. The barrier can still be much higher, with so little water to carry a proton or hydrate the group that leaves.", "Water's own path also runs in such a bath, so a barrier above water's doesn't mean that this etchant slows the step."], "members": [{"member": "Si(OH)₃–NHSiH₃", "ωB97M-V": 23.8, "PBE0-D3(BJ)": 25.0, "r²SCAN-D4": 21.5, "LC-ωPBE-D3(BJ)": 26.3, "CCSD(T)": 26.6, "ωB97M-V in C-PCM": 15.4}, {"member": "SiF₃–NHSiH₃", "ωB97M-V": 54.7, "PBE0-D3(BJ)": 55.3, "r²SCAN-D4": 57.2, "LC-ωPBE-D3(BJ)": 56.7, "CCSD(T)": 51.8, "ωB97M-V in C-PCM": 43.4}], "agreement": {"margin": 4.0, "all methods": {"on_each_member's_sign": {"agree": 2, "disagree": 0}, "on_each_pair's_order": {"agree": 1, "disagree": 0}}, "PBE0-D3(BJ) against ωB97M-V": {"on_each_member's_sign": {"agree": 2, "disagree": 0}, "on_each_pair's_order": {"agree": 1, "disagree": 0}, "mean_difference": 0.9, "mean_absolute_difference_as_percent_of_the_mean_size": 2.3, "mean_absolute_difference_in_changes_between_members_as_percent_of_their_mean_size": 1.9}, "r²SCAN-D4 against ωB97M-V": {"on_each_member's_sign": {"agree": 2, "disagree": 0}, "on_each_pair's_order": {"agree": 1, "disagree": 0}, "mean_difference": 0.1, "mean_absolute_difference_as_percent_of_the_mean_size": 6.1, "mean_absolute_difference_in_changes_between_members_as_percent_of_their_mean_size": 15.5}, "LC-ωPBE-D3(BJ) against ωB97M-V": {"on_each_member's_sign": {"agree": 2, "disagree": 0}, "on_each_pair's_order": {"agree": 1, "disagree": 0}, "mean_difference": 2.25, "mean_absolute_difference_as_percent_of_the_mean_size": 5.7, "mean_absolute_difference_in_changes_between_members_as_percent_of_their_mean_size": 1.6}, "CCSD(T) against ωB97M-V": {"on_each_member's_sign": {"agree": 2, "disagree": 0}, "on_each_pair's_order": {"agree": 1, "disagree": 0}, "mean_difference": -0.05, "mean_absolute_difference_as_percent_of_the_mean_size": 7.3, "mean_absolute_difference_in_changes_between_members_as_percent_of_their_mean_size": 18.4}, "ωB97M-V in C-PCM against ωB97M-V": {"on_each_member's_sign": {"agree": 2, "disagree": 0}, "on_each_pair's_order": {"agree": 1, "disagree": 0}, "mean_difference": -9.85, "mean_absolute_difference_as_percent_of_the_mean_size": 25.1, "mean_absolute_difference_in_changes_between_members_as_percent_of_their_mean_size": 9.4}}}]}